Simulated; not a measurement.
{"formula": "Y7P3", "space_group": "P6_3mc", "property": "magnetic ground state among collinear orders", "method": {"name": "r²SCAN+rVV10", "program": "dft", "known_error": "On metals with no moment on V to Ni or in an f shell in our tests, it told rightly whether a magnet has a net moment or is an antiferromagnet in 4 of 7, gave moments to 7 of 18 that have no magnetic order, and made weak magnets' moments several times too large. Its competing phases and elements may have used any of our builds. Put on one zero, their energies agreed within 0.13 meV per atom in nine of ten, but about one magnetic run in fifty ended in another state."}, "notes": ["The moments are spins alone, and a site's is that within a sphere whose radius is about 0.4 of its atom's shortest bond.", "A label such as Y1 counts that element's sites, in the structure's order."], "caution": "Some of these results are doubtful; see the notes after them.", "values": {"magnetic_order": "ferromagnetic", "kind_of_order_is_decided_in_this_method": false, "net_moment_μB_per_formula_unit": 1.11, "magnetisation_T": 0.051, "site_moments_μB": {"Y1": 0.03, "Y3": 0.12}, "spin_polarisation_at_fermi_level_percent": -31, "list_of_orders": [{"order": "parallel spins", "energy_meV_per_magnetic_atom": 0}, {"order": "no moments", "energy_meV_per_magnetic_atom": 16.0}]}, "structure": {"cell": {"a": 9.574, "c": 6.34}, "sites": [["Y", "2b", "1/3", "2/3", 0], ["Y", "6c", 0.1215, 0.8785, 0.1531], ["Y", "6c", 0.4613, 0.5387, 0.4497], ["P", "6c", 0.1922, 0.8078, 0.7456]], "relaxed_in": "r²SCAN+rVV10", "starting_structure": "a guess, made by putting other elements into another crystal's structure, and relaxing or resizing it with learned potentials"}, "ground_state": {"method": "r²SCAN+rVV10", "program": "dft", "energy_above_hull_meV_per_atom": 79}, "notes_on_the_results": {"notes": ["By their coarse meshes of k-points, the list's energies can be several meV off.", "The polarisation is averaged over about 0.1 eV, and is negative since it favours the minority spin.", "The magnetic order is undecided, since a rougher run with opposed spins, which are slight within the atomic spheres, ended near or below parallel spins and wasn't followed up. The values are for the lowest of the other states. DFT often gives a metal weak moments that the real one lacks, so this one's may not be real.", "No state is clearly lower than this one, of those found from seven collinear starts. The list's distances and energies, per magnetic atom, are from rougher runs with fewer k-points, on the structure relaxed from parallel spins. With the two compared states relaxed and with the full k-points, the best other state lies 14.4 meV per magnetic atom higher. One rougher run, whose opposed spins are slight within the atomic spheres, ended 2.5 meV per magnetic atom above parallel spins, and isn't counted among the other states. So parallel spins may lead by less or not at all. The atoms that count as magnetic here are 3/7 of the Y."]}}